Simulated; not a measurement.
{"formula": "TiCu9", "space_group": "C2/m", "property": "orbital make-up of the electronic states", "method": {"name": "r²SCAN, with Löwdin's projections of the states", "program": "our DFT code", "known_error": "In our tests on 61 crystals, our DFT code and VASP agreed within 0.05 eV on a centre and 1 point on a share nine times in ten, but another choice of orbitals often changes a share by 10 to 60% of itself, and typically moves a centre by 0.1 eV, or by 0.3 for an early metal's d and 0.7 for a metal's p."}, "notes": ["Our DFT code projects the states on free atoms' orbitals, made orthogonal by Löwdin's method, and our own script averages over energy, so counts and shares are approximate.", "A shell's centre is the mean energy of the middle 80% of its filled states, over all its element's atoms, and its marks are the means around their 10% and 90% points. Its count includes its share of the bonds, so a formally empty shell has one too.", "Energies are from the Fermi level, and states are counted down to −12 eV, or −17 for Ti 3d. A shell may have gaps between its marks, so its centre is a mean and needn't be a level. Weight in a distant band can pull a mark far out, and the centre too.", "Densities of states are of both spins, and are converged to about 5%, except beside narrow peaks and in dips. Those at the Fermi level are averaged over about 0.1 eV, so beside a steep edge they take in its tail."], "caution": "Some of these results are doubtful; see the notes after them.", "structure": {"cell": {"a": 8.095, "b": 3.599, "c": 8.182, "beta": 90.68}, "sites": [["Ti", "2a", 0, 0, 0], ["Cu", "2d", 0, 0.5, 0.5], ["Cu", "4i", 0.0982, 0, 0.3071], ["Cu", "4i", 0.2027, 0, 0.5992], ["Cu", "4i", 0.3, 0, 0.8963], ["Cu", "4i", 0.3977, 0, 0.2075]], "relaxed_in": "r²SCAN", "starting_structure": "a guess, made by putting other elements into a known structure and scaling its cell"}, "values": {"filled_shells": {"Ti 3d": {"electrons_per_atom": 3.1, "centre_eV": -2.29, "lower_mark_eV": -5.1, "upper_mark_eV": -0.2}, "Cu 3d": {"electrons_per_atom": 9.8, "centre_eV": -3.18, "lower_mark_eV": -4.6, "upper_mark_eV": -1.9}}, "states_at_the_fermi_level_per_eV_per_atom": 0.43, "mean_states_per_eV_per_atom_in_ranges_from_the_fermi_level": {"−1.5 to 0 eV": 0.44, "−0.3 to 0 eV": 0.46, "0 to 0.3 eV": 0.34, "0 to 1.5 eV": 0.47}, "shares_at_the_fermi_level_percent": {"Ti 3d": 35, "Cu 3d": 25, "the rest": 40}, "states_at_the_fermi_level_per_eV_per_atom_of_its_element": {"Ti 3d": 1.51, "Cu 3d": 0.12}}, "ground_state": {"method": "r²SCAN", "program": "our DFT code", "energy_above_hull_meV_per_atom": 24, "magnetic_order": "none"}, "notes_on_the_results": {"notes": ["Within 1.5 eV of the Fermi level the density of states, per eV and atom and averaged over about 0.1 eV, is highest (0.64) at the lower end of that range. Within 1.5 eV of the Fermi level it is lowest (0.28) at +0.35 eV.", "The rest of the states lies in shells that aren't named, such as most elements' outer s, or in no orbital, as between the atoms. At the Fermi level it is so large that the named shells are a poor description. Most metals' empty p shells aren't projected on, so their neighbours' counts and shares take in part of that weight."]}, "run_times": {"this_property": ["Our DFT code, r²SCAN single point with density of states (10 atoms, 605 k-points, 3,200-point k-mesh for the density of states): 59 s on 16 vCPUs (AMD EPYC)."]}}